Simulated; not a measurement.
{"formula": "CuAl5Se8", "space_group": "P-42m", "property": "effective masses", "method": {"name": "r²SCAN without spin–orbit coupling or phonons, as the bare bands' conductivity masses, averaged over each edge's carriers at 300 K", "program": "The DFT code and BoltzTraP2 26.3.1", "known_error": "In our tests against HSE06 with spin–orbit coupling, r²SCAN's mean masses were 8% off for the electrons of 12 semiconductors and 13% off for the holes of nine, which were mostly too light."}, "notes": ["A carrier's mass is the harmonic mean over directions.", "The distance to the next band is the least at one k-point, among the states within 0.1 eV of the edge.", "Spin–orbit coupling splits a degenerate valence top, and can make the holes' density-of-states mass lighter.", "Values are capped at 50 mₑ. A heavier mass is only rough, and the interpolation's noise can make it far too light.", "The remaining notes are on the crystal's structure and ground state.", "r²SCAN puts Cu's and Ag's filled d levels too high, so such a compound's gap is typically 0.6 to 1.1 eV too narrow, and can close."], "caution": "The crystal's structure or ground state is in some doubt; see the notes after the results.", "values": {"electron_mass_mₑ": 0.27, "electron_masses_by_direction_mₑ": {"in the ab plane": 0.25, "along c": 0.35}, "electron_density_of_states_mass_mₑ": 0.25, "effective_density_of_conduction_states_at_300_K_per_cm3": 3.1e+18, "conduction_bottom_at": "Γ", "distance_to_the_next_conduction_band_eV": 0.07, "hole_mass_mₑ": 1.5, "hole_masses_by_direction_mₑ": {"in the ab plane": 1.0, "along c": "over 50"}, "hole_density_of_states_mass_mₑ": 4.7, "effective_density_of_valence_states_at_300_K_per_cm3": 2.6e+20, "valence_top_at": "A", "distance_to_the_next_valence_band_eV": 0.0}, "structure": {"cell": {"a": 5.46, "c": 11.188}, "sites": [["Cu", "1a", 0, 0, 0], ["Al", "1b", 0.5, 0.5, 0.5], ["Al", "4m", 0, 0.5, 0.2462], ["Se", "4n", 0.2391, 0.2391, 0.3827], ["Se", "4n", 0.2575, 0.2575, 0.8759]], "relaxed_in": "r²SCAN", "starting_structure": "a guess, made by putting other elements into another crystal's structure, and relaxing or resizing it with learned potentials"}, "ground_state": {"method": "r²SCAN", "program": "dft", "energy_above_hull_meV_per_atom": 8, "magnetic_order": "none"}, "notes_on_the_results": {"notes": ["Holes, whose edge lies at A: 1.00 mₑ in the ab plane and 130 along c, with a harmonic mean of 1.50. Their density-of-states mass, with all bands and valleys, is 4.74 mₑ. Two bands meet at the edge, to within 5 meV.", "The remaining notes are on the crystal's structure and ground state.", "The crystal lies 8 meV per atom above another structure of this formula, one built by analogy with a form of CuIn₅Te₈, in space group C2."]}, "run_times": {"this_property": ["r²SCAN single point with band energies, 2 runs (14 atoms, 32 k-points): 10 s (bands at 1 k-point) and 17 s (bands at 30 k-points) on 4 vCPUs (AMD EPYC).", "r²SCAN single point with band energies, 5 runs (14 atoms, 32 k-points): from 22 s (bands at 157 k-points) to 34 s (bands at 320 k-points) on 16 vCPUs (AMD EPYC), summing to 2.1 min.", "BoltzTraP2, band interpolation and Boltzmann transport (14 atoms, 7 bands, 537 irreducible k-points): 13 s on 4 vCPUs (AMD EPYC).", "Together these used 37 vCPU-minutes."]}}